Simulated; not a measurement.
{"formula": "RaBrCl", "space_group": "Pnma", "property": "orbital make-up of the electronic states", "method": {"name": "r²SCAN+rVV10, with Löwdin's projections of the states", "program": "our DFT code", "known_error": "In our tests on 61 crystals, our DFT code and VASP agreed within 0.05 eV on a centre and 1 point on a share nine times in ten, but another choice of orbitals often changes a share by 10 to 60% of itself, and typically moves a centre by 0.1 eV, or by 0.3 for an early metal's d and 0.7 for a metal's p."}, "notes": ["Our DFT code projects the states on free atoms' orbitals, made orthogonal by Löwdin's method, and our own script averages over energy, so counts and shares are approximate.", "A shell's centre is the mean energy of the middle 80% of its filled states, over all its element's atoms, and its marks are the means around their 10% and 90% points. Its count includes its share of the bonds, so a formally empty shell has one too.", "Energies are from the valence-band top, and states are counted down to −17 eV. A shell may have gaps between its marks, so its centre is a mean and needn't be a level. Weight in a distant band can pull a mark far out, and the centre too.", "The shares of the highest filled and the lowest empty state are means over any states that are degenerate with them. Those within 0.3 eV can differ, since a flatter band nearby can outweigh that state.", "The rest of the states lies in shells that aren't named, such as most elements' outer s, or in no orbital, as between the atoms. Most metals' empty p shells aren't projected on, so their neighbours' counts and shares take in part of that weight.", "The empty d shell of Ra is projected on for the shares, and not for the counts.", "The d shell of Ra is wide enough to take in part of the neighbours' states, so its weight in the filled states can be too high.", "These states are calculated without spin–orbit coupling, which would split Br 4p.", "The remaining notes are on the crystal's structure and ground state.", "Rough estimates, from structures that learned potentials relaxed, put some other structures of this formula higher, and DFT didn't calculate them.", "Nearly all the compounds of Ra from which the hull is built are copies of like elements' compounds, so a missing competing phase is likelier than usual.", "The gap of a halide in r²SCAN+rVV10 is typically 25 to 35% too narrow, by our tests.", "With spin–orbit coupling a gap in r²SCAN+rVV10 is usually too narrow, so it needn't be nearer the real one than the gap without."], "values": {"filled_shells": {"Br 4p": {"electrons_per_atom": 5.8, "centre_eV": -0.82, "lower_mark_eV": -1.8, "upper_mark_eV": -0.3}, "Cl 3p": {"electrons_per_atom": 5.8, "centre_eV": -1.46, "lower_mark_eV": -2.2, "upper_mark_eV": -0.5}}, "shares_within_0.3_eV_of_the_valence_band_top_percent": {"Br 4p": 73, "Cl 3p": 24, "Ra 6d": 1, "the rest": 2}, "shares_within_0.3_eV_of_the_conduction_band_bottom_percent": {"Ra 6d": 68, "Br 4p": 1, "Cl 3p": 1, "the rest": 30}, "shares_of_the_highest_filled_state_percent": {"Br 4p": 76, "Cl 3p": 22, "the rest": 2}, "shares_of_the_lowest_empty_state_percent": {"Ra 6d": 78, "the rest": 21}}, "structure": {"cell": {"a": 8.302, "b": 4.933, "c": 9.706}, "sites": [["Ra", "4c", 0.2375, 0.25, 0.1211], ["Br", "4c", 0.4696, 0.25, 0.8259], ["Cl", "4c", 0.3563, 0.25, 0.4327]], "relaxed_in": "r²SCAN+rVV10", "starting_structure": "a guess, made by putting other elements into another crystal's structure, with its cell estimated from like compounds, by learned potentials and a fit to DFT's volumes"}, "ground_state": {"method": "r²SCAN+rVV10", "program": "our DFT code", "energy_above_hull_meV_per_atom": 0, "magnetic_order": "none"}, "run_times": {"this_property": ["Our DFT code, r²SCAN+rVV10 single point with density of states, 2 runs (12 atoms, 45 k-points, 462-point k-mesh for the density of states): 35 to 46 s each on 16 vCPUs (Intel Xeon).", "Of these, the runs added for the analysis of the shells (methods run: r²SCAN+rVV10) used 12 vCPU-minutes.", "Of these, the runs added for the analysis of the band edges (methods run: r²SCAN+rVV10) used 9.3 vCPU-minutes.", "A calculation may also rest on runs that weren't added for it."]}}